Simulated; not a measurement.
{"formula": "Ba5Bi2O10", "space_group": "Cc", "property": "surface energy and band edges", "of": {"face": "(0 1 0)", "termination": "O, with Ba2O2 at 0.89 Å and O at 1.61 Å beneath it as cut"}, "method": {"name": "r²SCAN on a slab", "program": "dft"}, "notes": ["The cut isn't flat, but goes round some atoms.", "The slab is bare and stoichiometric. A learned potential (PET-OMat) chose its cut and starting positions, from which r²SCAN relaxed it, with its middle held.", "The values leave out spin–orbit coupling.", "The remaining notes are on the crystal's structure and ground state.", "The gap in r²SCAN is typically 20 to 30% too narrow, by our tests."], "caution": "Some of these results are doubtful; see the notes after them.", "structure": {"cell": {"a": 6.254, "b": 10.869, "c": 18.474, "beta": 88.55}, "sites": [["Ba", "4a", 0, 0.0088, 0], ["Ba", "4a", 0.0223, 0.0145, 0.7442], ["Ba", "4a", 0.0226, 0.3175, 0.8951], ["Ba", "4a", 0.0475, 0.3409, 0.3507], ["Ba", "4a", 0.505, 0.1685, 0.6235], ["Bi", "4a", 0.0241, 0.3473, 0.7042], ["Bi", "4a", 0.4951, 0.1716, 0.0416], ["O", "4a", 0.0899, 0.4811, 0.2439], ["O", "4a", 0.182, 0.2136, 0.4779], ["O", "4a", 0.2532, 0.3829, 0.6112], ["O", "4a", 0.2119, 0.2353, 0.0032], ["O", "4a", 0.2562, 0.2541, 0.7586], ["O", "4a", 0.2699, 0.1843, 0.2745], ["O", "4a", 0.3157, 0.067, 0.1256], ["O", "4a", 0.4463, 0.4184, 0.3729], ["O", "4a", 0.5182, 0.0174, 0.9781], ["O", "4a", 0.4655, 0.3077, 0.132]], "relaxed_in": "r²SCAN", "starting_structure": "a guess, made by putting other elements into another crystal's structure, and relaxing or resizing it with learned potentials", "slab": {"atoms": 102, "thickness_A": 16.3, "surface_cell": {"a": 6.25, "b": 18.47, "gamma": 91.4}}}, "values": {"surface_energy_J_per_m2": null, "ionisation_energy_eV": null, "electron_affinity_eV": null}, "ground_state": {"method": "r²SCAN", "program": "dft", "energy_above_hull_meV_per_atom": 5, "magnetic_order": "none"}, "notes_on_the_results": {"notes": ["More than 3.5 Å below the face, neighbouring atoms move 0.6 Å against each other as the slab relaxes, so it may no longer be a piece of this crystal. So its figures are unreliable, and none is given as a value.", "The cut breaks 12.1 Ba–O (2.66 to 3.34 Å) and 5.2 Bi–O (2.05 to 2.21 Å) bonds per nm², besides 5.2 Ba–O (3.36 to 3.48 Å) contacts, for the two new faces together.", "The remaining notes are on the crystal's structure and ground state.", "The crystal's relaxation moved far from the starting structure."], "on_the_method": {"known_error": "None applies, since it gives no value."}}, "run_times": {"this_property": ["The learned potential PET-OMat, first guess at the structure, which DFT may not use (34 atoms): 15 s on 4 vCPUs (Intel Xeon).", "The learned potential PET-OMat, screening and relaxations of candidate slabs, 5 runs: from 1.9 min (at most 128 atoms, 1 face) to 11 min (at most 128 atoms, 12 faces) on 16 vCPUs, summing to 21 min.", "r²SCAN relaxation in a fixed cell, 6 runs (cell with vacuum): from 44 s (68 atoms, 3 k-points, 7 steps) to 4.1 min (136 atoms, 6 k-points, 9 steps) on 16 vCPUs, summing to 9.1 min.", "r²SCAN single point, 25 runs: from 16 s (34 atoms, 40 k-points) to 13 min (136 atoms, 45 k-points, cell with vacuum) on 16 vCPUs, summing to 75 min.", "r²SCAN single point with band energies, 3 runs (8 k-points, cell with vacuum): from 2.9 min (102 atoms, bands at 11 k-points) to 3.8 min (136 atoms, bands at 17 k-points) on 16 vCPUs (AMD EPYC), summing to 9.6 min.", "r²SCAN single point with band energies, 2 runs (34 atoms, bands at 1 k-point): 29 s (12 k-points) and 34 s (16 k-points) on 4 vCPUs (AMD EPYC).", "HSE06 single point with band energies (34 atoms, 16 k-points, bands at 1 k-point): 57 s on 32 vCPUs (AMD EPYC).", "HSE06 single point, 2 runs (68 atoms, cell with vacuum): 56 s (2 k-points) and 2.5 min (4 k-points) on 16 vCPUs (AMD EPYC).", "Together these used 32 vCPU-hours.", "These runs were for 7 cuts of its faces together."]}}